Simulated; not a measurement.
{"formula": "Fe13Si2", "space_group": "C2/m", "property": "magnetic ground state among collinear orders", "method": {"name": "r²SCAN", "program": "dft", "known_error": "On metals of V to Ni other than oxides and halides in our tests, it told rightly whether a magnet has a net moment or is an antiferromagnet in 82 of 96, made strong magnets' net moments 14% too large on average, and gave moments to 13 of 22 that have no magnetic order. Its competing phases and elements may have used any of our builds. Put on one zero, their energies agreed within 0.13 meV per atom in nine of ten, but about one magnetic run in fifty ended in another state."}, "notes": ["The moments are spins alone, and a site's is that within a sphere whose radius is about 0.4 of its atom's shortest bond.", "A label such as Fe1 counts that element's sites, in the structure's order.", "Moments that are too large can reverse the polarisation's sign, as they do in iron.", "In our tests r²SCAN made most magnetic metals' net moments too large, a few by over half. A weak moment can be several times too large, and even a large one may not be real."], "caution": "Some of these results are doubtful; see the notes after them.", "structure": {"cell": {"a": 12.14, "b": 4.039, "c": 7.309, "beta": 105.77}, "sites": [["Fe", "2a", 0, 0, 0], ["Fe", "4i", 0.0646, 0, 0.3997], ["Fe", "4i", 0.1367, 0, 0.8046], ["Fe", "4i", 0.2651, 0, 0.5933], ["Fe", "4i", 0.3351, 0, 0.0013], ["Fe", "4i", 0.4016, 0, 0.3991], ["Fe", "4i", 0.4637, 0, 0.7996], ["Si", "4i", 0.2017, 0, 0.2041]], "relaxed_in": "r²SCAN", "starting_structure": "a guess, made by putting other elements into another crystal's structure, and relaxing or resizing it with learned potentials"}, "values": {"magnetic_order": "ferromagnetic", "kind_of_order_is_decided_in_this_method": true, "net_moment_μB_per_formula_unit": 32.43, "magnetisation_T": 2.19, "site_moments_μB": {"Fe1": 2.67, "Fe2": 2.67, "Fe3": 2.65, "Fe4": 2.49, "Fe5": 2.49, "Fe6": 2.7, "Fe7": 2.72, "Si": -0.11}, "spin_polarisation_at_fermi_level_percent": -27, "list_of_orders": [{"order": "parallel spins", "energy_meV_per_magnetic_atom": 0}, {"order": "spins opposed in none of the Fe4–Fe4 pairs at 2.41 Å, none of the Fe2–Fe2 pairs at 2.42 Å, none of the Fe4–Fe6 pairs at 2.46 Å, none of the Fe2–Fe7 pairs at 2.46 Å, none of the Fe2–Fe4 pairs at 2.46 Å and all of the Fe1–Fe7 pairs at 2.46 Å", "energy_meV_per_magnetic_atom": 77}, {"order": "spins opposed in none of the Fe4–Fe4 pairs at 2.41 Å, none of the Fe2–Fe2 pairs at 2.42 Å, all of the Fe4–Fe6 pairs at 2.46 Å, none of the Fe2–Fe7 pairs at 2.46 Å, all of the Fe2–Fe4 pairs at 2.46 Å and none of the Fe1–Fe7 pairs at 2.46 Å", "energy_meV_per_magnetic_atom": 111}, {"order": "spins opposed in all of the Fe4–Fe4 pairs at 2.41 Å, all of the Fe2–Fe2 pairs at 2.42 Å, none of the Fe4–Fe6 pairs at 2.46 Å, none of the Fe2–Fe7 pairs at 2.46 Å, none of the Fe2–Fe4 pairs at 2.46 Å and none of the Fe1–Fe7 pairs at 2.46 Å", "energy_meV_per_magnetic_atom": 178}]}, "ground_state": {"method": "r²SCAN", "program": "dft", "energy_above_hull_meV_per_atom": 0}, "notes_on_the_results": {"notes": ["By their coarse meshes of k-points, the list's energies can be several meV off.", "The polarisation is averaged over about 0.1 eV, and is negative since it favours the minority spin.", "This is the lowest state found from 49 collinear starts. The list's distances and energies, per Fe, are from rougher runs with fewer k-points, on the structure relaxed from parallel spins. With the two compared states relaxed and with the full k-points, the best other state lies 71 meV per Fe higher. The list leaves out further states, from +143 up."]}}